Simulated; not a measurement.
{"property": "energy of slip along a plane", "host": "CdS", "host_structure": "wurtzite", "slip": "slip by 1/3[-1 2 -1 0] on (1 0 -1 0)", "condition": "+3% of normal strain", "series": ["The slip by 1/3[-1 2 -1 0] on (1 0 -1 0) in wurtzite CdS, by normal strain"], "definition": "It's the generalised stacking-fault energy: the excess over the perfect crystal, for each unit of area, as the crystal above a plane slips on that below. Its highest value is the unstable fault energy, and isn't a dislocation's Peierls barrier. On the straight path the atoms and the cell relax only along the normal. Its second half mirrors its first. On the free path they also relax sideways, at right angles to the vector. No atom relaxes along the vector, and the plane keeps its smallest cell, so a lower route may exist. Where the plane has unlike gaps between its layers of atoms, the curve is for one of them, which the structure shows. The strain lies along the normal, with the plane's lattice held. Every functional's energy is at r²SCAN's constant normal stress, and counts the work done against that, which is most of the strain's effect, so their agreement on it says little.", "method": "r²SCAN, with plane waves and PAW, in a leaning periodic cell of 24 atoms with no vacuum, and one slip plane in its 22 Å. The learned potential PET-MAD mapped 165 shifts, up to 1.5 Å to either side of the straight path, in the unstrained neutral crystal. Its lowest route gave the free path's starts. The plane waves faded out smoothly about a cutoff of 390 eV, with Gaussian smearing of 0.05 eV, and energies are taken to zero width. It was relaxed on 7×4×1 (generalised) k-points, and its energy is on 11×7×1 (generalised). The DFT code's search for lower electronic states ran on each final structure, and included magnetic ones. HSE06, PBEsol and LDA repeated the highest points as single points on r²SCAN's structures, at 300, 300 and 300 eV. The structures were scaled by 0.991 for PBEsol and 0.979 for LDA, which brings the pure host to that functional's own volume. HSE06 took the coarser mesh, and its energies add r²SCAN's change from that to the finer one. There is no spin–orbit coupling, and no vibration or temperature. Neighbours are listed out to 3.10 Å, or to 1.22 times the nearest one's distance if that is more.", "known_errors": "The energy of slip hasn't been checked against measurements. Cells half as long again moved six curves' tops by 0.3% on average. A search on a wider grid, with about four times the points, found no lower unbroken path for any of 20 curves drawn at random. The effect of strain or of carriers hasn't been checked against measurements.", "geometry_r2SCAN": {"vector_in_the_printed_cells_ang": [-4.164, 0.0, 0.0], "its_length_ang": 4.164, "gap_between_the_atomic_planes_ang": 2.416}, "straight_path": {"highest_energy_mJ_per_m2": {"r2SCAN": 560, "HSE06": 603, "PBEsol": 566, "LDA": 597}, "agreement": "The methods agree on the sign. They span 43, or 7% of their mean size.", "its_share_of_the_vector": 0.5, "steepest_slope_r2SCAN_GPa": 4.5, "curve_r2SCAN": {"share_of_the_vector": [0.062, 0.125, 0.188, 0.25, 0.312, 0.375, 0.438, 0.5], "energy_mJ_per_m2": [13.7, 54.8, 123, 217, 329, 442, 527, 560], "restoring_stress_GPa": [1.06, 2.1, 3.13, 4.02, 4.49, 4.01, 2.33, 0.0], "expansion_along_the_normal_ang": [0.0, -0.01, -0.03, -0.04, -0.04, -0.02, 0.02, 0.04], "gap_on_the_mesh_eV": [1.96, 1.94, 1.9, 1.85, 1.77, 1.69, 1.64, 1.62], "shortest_distance_across_the_plane_ang": ["Cd–S 2.58", "S–Cd 2.60", "S–Cd 2.63", "Cd–S 2.68", "S–Cd 2.76", "S–Cd 2.88", "Cd–S 3.06", "S–Cd 3.25"]}, "at_the_highest_point_r2SCAN": {"on_the_coarser_mesh_mJ_per_m2": 560, "nearest_inequivalent_atoms": [{"element": "Cd", "height_ang": -5.0, "neighbours_ang": "2 S at 2.563, 2 S at 2.575", "bader_charge_e": 0.95}, {"element": "S", "height_ang": -4.91, "neighbours_ang": "3 Cd at 2.573, 1 Cd at 2.594", "bader_charge_e": -0.95}, {"element": "S", "height_ang": -2.56, "neighbours_ang": "4 Cd at 2.575", "bader_charge_e": -0.93}, {"element": "Cd", "height_ang": -2.44, "neighbours_ang": "1 S at 2.576, 1 S at 2.594, 2 S at 2.619", "bader_charge_e": 0.94}, {"element": "Cd", "height_ang": -1.28, "neighbours_ang": "2 S at 2.575, 1 S at 2.581", "bader_charge_e": 0.98}, {"element": "S", "height_ang": -1.07, "neighbours_ang": "1 Cd at 2.581, 2 Cd at 2.619", "bader_charge_e": -0.99}], "cell_ang": [[4.164, 0.0, 0.0], [0.0, 6.765, 0.0], [-2.082, 0.0, 22.323]], "atoms_ang": ["S 0.000 4.204 1.172", "Cd 0.000 0.011 1.239", "Cd 2.082 3.394 2.436", "S 2.082 0.821 2.508", "S 2.082 4.204 4.882", "Cd 2.082 0.011 4.963", "Cd 0.000 3.394 6.138", "S 0.000 0.821 6.237", "S 0.000 4.204 8.581", "Cd 0.000 0.011 8.702", "Cd 2.082 3.394 9.862", "S 2.082 0.821 10.069", "S 0.000 4.204 12.216", "Cd 0.000 0.011 12.423", "Cd 2.082 3.394 13.583", "S 2.082 0.821 13.704", "S 2.082 4.204 16.048", "Cd 2.082 0.011 16.147", "Cd 0.000 3.394 17.323", "S 0.000 0.821 17.404", "S 0.000 4.204 19.777", "Cd 0.000 0.011 19.849", "Cd 2.082 3.394 21.047", "S 2.082 0.821 21.113"]}}, "free_path": "Under this tension the crystal cleaved on it, so it gives no barrier.", "perfect_crystal_r2SCAN": {"space_group": "P6_3mc (186)", "unstrained_cell_to_which_the_indices_refer": {"a_ang": 4.164, "b_ang": 4.164, "c_ang": 6.765, "alpha": 90.0, "beta": 90.0, "gamma": 120.0}, "bulk_modulus_at_fixed_shape_and_sites_GPa": 60, "unstrained_gap_eV": 1.64, "stress_xx_yy_zz_GPa_tension_positive": [1.4, 1.2, 2.5], "atoms": [{"element": "S", "neighbours_ang": "3 Cd at 2.570, 1 Cd at 2.576", "bader_charge_e": -0.95}, {"element": "Cd", "neighbours_ang": "3 S at 2.570, 1 S at 2.576", "bader_charge_e": 0.95}]}, "run_times": ["r²SCAN relaxation of the perfect crystal, in the DFT code (4 atoms): 13 s on 8 vCPUs (AMD EPYC).", "a search of paths of slip on the learned potential PET-MAD (16 atoms): 38 s on 16 vCPUs (AMD EPYC).", "r²SCAN single points of the perfect crystal, in the DFT code (24 atoms): 264 s on 8 vCPUs (Intel Xeon).", "r²SCAN relaxations and single points along a slip, in the DFT code, 3 runs (24 atoms): 194 to 2,034 s each on 16 vCPUs (AMD EPYC, AMD EPYC 9755).", "HSE06 single points on r²SCAN's structures, in the DFT code (24 atoms): 517 s on 16 vCPUs (Intel Xeon).", "PBEsol search for the perfect crystal's volume, in the DFT code (4 atoms): 5 s on 8 vCPUs (AMD EPYC).", "PBEsol single points on r²SCAN's structures, in the DFT code (24 atoms): 74 s on 16 vCPUs (Intel Xeon 6975P-C).", "LDA search for the perfect crystal's volume, in the DFT code (4 atoms): 4 s on 8 vCPUs (AMD EPYC).", "LDA single points on r²SCAN's structures, in the DFT code (24 atoms): 94 s on 16 vCPUs (AMD EPYC 9755)."]}